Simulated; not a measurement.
{"material": "R-3m SrZrN₂(10-14) on C222₁ Y₃TaO₇(110)", "family": "junctions of semiconductors and insulators", "design": {"substrate": "Y3TaO7", "film": "SrZrN2", "fit": 1}, "method": "One abrupt interface between two stoichiometric slabs in vacuum, at 0 K, with the film strained to the substrate. The bulk runs that line the slabs up are on that build too, but HSE06's edges are from an earlier one, and keep the places that they have there against the middle of r²SCAN+rVV10's gap. Indices are on the axes of each space group's standard setting. Each crystal was relaxed beforehand in r²SCAN+rVV10 in VASP. The learned potential PET-MAD ranked its faces and endings, and with D3 chose the arrangement, and but for magnetic metals and some other magnets set the film's thinning and inner displacements and each slab's far face, which DFT at first holds as they are. On earlier builds of our DFT code (PAW, 480 eV, dipole correction), r²SCAN+rVV10 first relaxed up to 6 Å on each side of the interface, and the same atoms of each slab alone, for up to three pairs of endings. The reported pair is the one that then had the highest work of separation less the cost of its two cuts, which is the potential's less what the bare slabs gain in DFT. Our DFT code's own optimiser moved every atom of the film, in the joined cell and alone, and the substrate's outer layers in the joined cell. The bare substrate stayed as it was. In the joined cell and the film alone the film also started from the evenly strained crystal's heights, and the lower result counts. Band edges are those of the unstrained bulk crystals in HSE06, plus any spin–orbit shift, lined up by the atoms' potentials in each slab's middle, and followed to the interface along any field there. The spin–orbit shifts of Y₃TaO₇ and SrZrN₂ are from r²SCAN in VASP.", "check_against_measurements": {"summary": "The valence offsets were compared with published measurements on 103 pairs, whatever face was measured, and the conduction offsets on 40, many of them derived from measured gaps. They were 0.91 and 0.93 eV off (root mean square). Half of the valence offsets were within 0.38 eV, but 19 missed by over 1 eV, and the worst by 3.9 eV. Sorted afterwards, those with a face that is said to be made neutral by a partly filled plane, or with a warning of a field, did no better than predicting no change, and those with a gap of over 6 eV were about 1.2 eV off. The work and the dipole are unchecked. About a fifth of the library was added after this comparison: most of its magnets, ordered alloys and semimetals, every crystal of over 24 atoms, and those with Pr, Nd or a noble gas.", "properties": {"valence offset": {"bar": "missed, with a mean error in a change of 0.92 eV, against a bar of 0.35 and 1.76 for predicting no change", "least_change_taken_as_resolved": "0.95 eV"}, "conduction offset": {"bar": "missed, with a mean error in a change of 0.70 eV, against a bar of 0.35 and 1.42 for predicting no change", "least_change_taken_as_resolved": "0.95 eV"}}}, "known_limit": "Our DFT code often warns that a k-mesh, which is shifted off Γ, lacks the crystal's symmetry. For 107 bulk crystals with that warning, the HSE06 gaps were within 0.1 eV of VASP's. Its effect on the slabs is untested.", "warnings": ["Nothing tests how far the two crystals would react in time, or whether this interface could be grown. Other faces, endings or oxygen contents can give very different values."], "caution": "Some of these results are doubtful; see the notes after them.", "substrate": {"formula": "Y3TaO7", "space_group": "C222_1", "lattice_lengths_A": [7.451, 10.467, 7.424], "face": "(110)", "cells_in_the_ending": 1, "outer_planes_before_relaxing": "O₃, Y₂ at 0.9 Å, Y₂ at 1.2 Å, O₃ at 1.9 Å (the cut goes through a plane of O₄, and leaves it partly filled, with O₃)", "on_the_relaxed_bare_face": "each element's outermost atom lies at a depth of 0.0 Å for O, 0.7 Å for Y and 4.0 Å for Ta", "hse06_gap_eV": 5.07, "r2scan_rvv10_gap_without_spin_orbit_coupling_eV": 4.08, "spin_orbit_coupling_included": true, "bare_ionisation_energy_eV": 7.06, "bare_electron_affinity_eV": 1.99}, "film": {"formula": "SrZrN2", "space_group": "R-3m", "lattice_lengths_A": [3.37, 3.37, 17.731], "face": "(10-14)", "cells_in_the_ending": 1, "outer_planes_before_relaxing": "SrZrN, N at 0.3 Å, SrZrN at 2.5 Å, N at 2.8 Å", "on_the_relaxed_bare_face": "each element's outermost atom lies at a depth of 0.0 Å for Sr, 0.2 Å for N and 0.4 Å for Zr", "note": "The lattice lengths are the unstrained crystal's, and the bare levels the strained film's.", "hse06_gap_eV": 1.15, "r2scan_rvv10_gap_without_spin_orbit_coupling_eV": 0.6, "spin_orbit_coupling_included": true, "bare_ionisation_energy_eV": 3.6, "bare_electron_affinity_eV": 2.45}, "fit": "2 cells of SrZrN₂(10-14) on 1 of Y₃TaO₇(110), with [1-210] along [1-10], in 47.7 Å² and 146 atoms; the film is strained by +4.9% and −4.7% in the plane, and started at −0.2% along its normal", "values": {"valence_offset_eV": 2.67, "conduction_offset_eV": -1.25, "work_of_separation_J_per_m2": 1.35, "shortest_distance_across_A": 2.23, "interface_dipole_eV": -0.79, "alignment": "straddling (type I), with the lower conduction edge in SrZrN₂ and the higher valence edge in SrZrN₂"}, "standard_errors": {}, "definitions": {"valence_offset_eV": "The film's valence edge less the substrate's.", "conduction_offset_eV": "The film's conduction edge less the substrate's.", "work_of_separation_J_per_m2": "The energy to part the interface into two relaxed slabs, with the film still strained.", "shortest_distance_across_A": "The shortest distance between an atom of the substrate and one of the film.", "interface_dipole_eV": "How far joining raises the film's levels against the substrate's, from where a common vacuum level puts them."}, "search": ["the learned potential PET-MAD, with D3's dispersion, relaxed 32 placings of 2 pairs of endings, and has a work of separation of 1.47 J/m² for this one", "Y₃TaO₇ ends, before relaxing and in one cell of its face, in O₃, Y₂ at 0.9 Å, Y₂ at 1.2 Å, O₃ at 1.9 Å (the cut goes through a plane of O₄, and leaves it partly filled, with O₃)", "SrZrN₂ ends, before relaxing and in one cell of its face, in SrZrN, N at 0.3 Å, SrZrN at 2.5 Å, N at 2.8 Å"], "other_endings": ["ranked 0.10 J/m² behind, while the films were nearly rigid, was the pair with Y₃TaO₇ ending in O, O₃ at 1.5 Å, Y₂Ta₂ at 1.9 Å, O₃ at 2.3 Å (the cut goes through a plane of O₂, and leaves it partly filled, with O)", "only the first pair of endings had its film freed, so the others' values aren't given"], "bonding": "shortest distance across 2.23 Å (Zr–O, the film's atom first); contacts within 1.17 times their covalent radii and 0.7 Å of both atoms' shortest: Zr–O 2.1 per nm² at 2.23 Å, Sr–O 4.2 per nm² at 2.37–2.49 Å, N–Y 4.2 per nm² at 2.52–3.03 Å", "structure": {"cell_A": [[6.424, 0.0, 0.0], [0.0, 7.424, 0.0], [0.0, 0.0, 56.0]], "symbols": "O O O O Ta Y Y Ta O O O O O O O Y Y Y Y O O O O O O O Ta Y Y Ta O O O O O O O Y Y Y Y O O O O O O O Ta Y Y Ta O O O O O O O Y Y Y Y O O O N Sr Zr N N Sr Zr N N Sr Zr N N Sr Zr N N Sr Zr N N Sr Zr N N Sr Zr N N Sr Zr N N Sr Zr N N Sr Zr N N Sr Zr N N Sr Zr N N Sr Zr N N Sr Zr N N Sr Zr N N Sr Zr N N Sr Zr N N Sr Zr N N Sr Zr N N Sr Zr N", "substrate_atoms": 66, "positions_from_the_learned_potential_A": [[3.73, 2.91, 7.04], [6.21, 7.15, 8.2], [3.83, 5.58, 8.31], [6.27, 4.0, 8.21], [4.36, 3.65, 8.51], [0.97, 1.96, 8.65], [1.39, 5.59, 8.65], [4.41, 7.37, 8.84], [2.57, 0.38, 8.48], [5.03, 1.82, 9.18], [2.39, 3.6, 9.26], [4.41, 7.16, 10.68], [4.54, 3.87, 10.71], [1.07, 1.75, 10.78], [1.11, 5.65, 10.83], [5.36, 1.85, 11.5], [2.41, 3.73, 11.5], [2.11, 7.42, 11.95], [5.49, 5.47, 11.91], [3.31, 1.87, 12.52], [3.4, 5.57, 12.58], [6.32, 0.19, 12.78], [6.19, 3.4, 12.88], [1.99, 7.24, 14.28], [5.91, 5.57, 14.36], [1.94, 4.02, 14.43], [0.06, 3.71, 14.77], [3.05, 1.91, 14.77], [3.49, 5.62, 14.77], [0.05, 0.0, 14.78], [4.6, 0.31, 15.12], [0.63, 1.86, 15.18], [4.55, 3.52, 15.27], [0.35, 7.12, 16.66], [0.22, 3.9, 16.76], [3.14, 1.86, 16.96], [3.22, 5.57, 17.02], [1.03, 1.8, 17.6], [4.43, 3.71, 17.65], [4.21, 0.0, 17.97], [1.19, 5.51, 18.02], [5.42, 1.86, 18.59], [5.5, 5.57, 18.65], [2.0, 0.19, 18.85], [1.87, 3.4, 18.95], [4.08, 7.21, 20.39], [1.58, 5.56, 20.42], [4.07, 3.96, 20.44], [2.19, 3.71, 20.82], [5.19, 1.93, 20.84], [5.58, 5.54, 20.84], [2.15, 7.41, 20.79], [0.24, 0.26, 21.33], [2.72, 1.84, 21.22], [0.3, 3.49, 21.31], [2.42, 7.08, 22.7], [2.42, 3.89, 22.88], [5.17, 2.16, 23.06], [5.31, 5.41, 23.08], [3.12, 1.69, 23.52], [0.24, 3.69, 23.81], [6.35, 7.36, 23.74], [3.26, 5.66, 24.12], [1.13, 1.67, 24.45], [1.15, 5.64, 24.77], [4.31, 0.16, 24.62], [1.39, 7.13, 48.76], [6.21, 1.96, 48.96], [6.21, 5.63, 48.57], [1.39, 4.01, 48.59], [6.21, 5.47, 46.47], [1.39, 0.23, 46.35], [1.39, 3.82, 46.37], [6.21, 2.3, 46.26], [1.39, 3.77, 44.08], [6.21, 5.9, 43.95], [6.21, 2.17, 43.93], [1.39, 0.59, 43.81], [6.21, 2.08, 41.65], [1.39, 4.21, 41.51], [1.39, 0.48, 41.49], [6.21, 6.34, 41.38], [1.39, 0.4, 39.22], [6.21, 2.53, 39.08], [6.21, 6.22, 39.06], [1.39, 4.65, 38.94], [6.21, 6.14, 36.79], [1.39, 0.84, 36.65], [1.39, 4.54, 36.63], [6.21, 2.97, 36.51], [1.39, 4.46, 34.35], [6.21, 6.58, 34.21], [6.21, 2.86, 34.19], [1.39, 1.28, 34.08], [6.21, 2.77, 31.92], [1.39, 4.9, 31.78], [1.39, 1.17, 31.76], [6.21, 7.03, 31.64], [1.39, 1.06, 29.49], [6.23, 3.14, 29.33], [6.24, 6.93, 29.35], [1.38, 5.32, 29.27], [6.18, 6.78, 27.2], [4.64, 1.31, 26.74], [4.62, 5.19, 27.21], [6.22, 3.68, 26.82], [4.6, 7.13, 48.76], [3.0, 1.96, 48.96], [2.99, 5.63, 48.57], [4.6, 4.01, 48.59], [2.99, 5.47, 46.47], [4.61, 0.23, 46.35], [4.6, 3.82, 46.37], [3.0, 2.3, 46.26], [4.6, 3.77, 44.08], [3.0, 5.9, 43.95], [3.0, 2.17, 43.93], [4.61, 0.59, 43.81], [3.0, 2.08, 41.65], [4.6, 4.21, 41.51], [4.6, 0.48, 41.49], [3.0, 6.34, 41.38], [4.6, 0.4, 39.22], [3.0, 2.53, 39.08], [3.0, 6.22, 39.06], [4.61, 4.65, 38.94], [3.0, 6.14, 36.79], [4.6, 0.84, 36.65], [4.6, 4.54, 36.63], [3.0, 2.97, 36.51], [4.6, 4.46, 34.35], [3.0, 6.58, 34.21], [3.0, 2.86, 34.19], [4.61, 1.28, 34.08], [3.0, 2.77, 31.92], [4.6, 4.9, 31.78], [4.6, 1.17, 31.76], [3.0, 7.03, 31.64], [4.6, 1.07, 29.49], [2.98, 3.14, 29.31], [2.97, 6.92, 29.34], [4.59, 5.25, 29.26], [3.02, 6.73, 27.19], [1.42, 1.45, 26.79], [1.36, 5.22, 26.93], [3.03, 3.72, 26.72]], "relaxed_positions_A": [[3.73, 2.91, 7.04], [6.21, 7.15, 8.2], [3.83, 5.58, 8.31], [6.27, 4.0, 8.21], [4.36, 3.65, 8.51], [0.97, 1.96, 8.65], [1.39, 5.59, 8.65], [4.41, 7.37, 8.84], [2.57, 0.38, 8.48], [5.03, 1.82, 9.18], [2.39, 3.6, 9.26], [4.41, 7.16, 10.68], [4.54, 3.87, 10.71], [1.07, 1.75, 10.78], [1.11, 5.65, 10.83], [5.36, 1.85, 11.5], [2.41, 3.73, 11.5], [2.11, 7.42, 11.95], [5.49, 5.47, 11.91], [3.31, 1.87, 12.52], [3.4, 5.57, 12.58], [6.32, 0.19, 12.78], [6.19, 3.4, 12.88], [1.99, 7.24, 14.28], [5.91, 5.57, 14.36], [1.94, 4.02, 14.43], [0.06, 3.71, 14.77], [3.05, 1.91, 14.77], [3.49, 5.62, 14.77], [0.05, 0.0, 14.78], [4.6, 0.31, 15.12], [0.63, 1.86, 15.18], [4.55, 3.52, 15.27], [0.35, 7.12, 16.66], [0.22, 3.9, 16.76], [3.14, 1.86, 16.96], [3.22, 5.57, 17.02], [1.03, 1.8, 17.6], [4.43, 3.71, 17.65], [4.21, 0.0, 17.97], [1.19, 5.51, 18.02], [5.42, 1.86, 18.59], [5.5, 5.57, 18.65], [2.0, 0.19, 18.85], [1.87, 3.4, 18.95], [4.09, 7.23, 20.36], [1.57, 5.56, 20.41], [4.06, 3.97, 20.43], [2.18, 3.71, 20.84], [5.17, 1.94, 20.86], [5.57, 5.55, 20.85], [2.15, 7.4, 20.82], [0.25, 0.28, 21.33], [2.72, 1.84, 21.22], [0.28, 3.49, 21.29], [2.49, 7.05, 22.67], [2.39, 3.9, 22.85], [5.15, 2.17, 23.08], [5.32, 5.42, 23.07], [3.11, 1.64, 23.53], [0.25, 3.75, 23.84], [6.32, 7.38, 23.79], [3.27, 5.55, 24.18], [1.12, 1.72, 24.45], [1.13, 5.74, 24.72], [4.3, 0.12, 24.65], [1.44, 7.47, 48.68], [6.26, 2.33, 48.89], [6.26, 5.99, 48.49], [1.44, 4.35, 48.51], [6.26, 5.82, 46.4], [1.44, 0.6, 46.27], [1.44, 4.17, 46.31], [6.26, 2.66, 46.2], [1.44, 4.09, 43.98], [6.26, 6.23, 43.89], [6.26, 2.53, 43.81], [1.44, 0.95, 43.71], [6.26, 2.41, 41.58], [1.44, 4.55, 41.44], [1.44, 0.81, 41.45], [6.26, 6.66, 41.3], [1.44, 0.69, 39.14], [6.26, 2.83, 39.03], [6.26, 6.55, 39.03], [1.44, 4.96, 38.9], [6.26, 6.41, 36.71], [1.44, 1.12, 36.59], [1.43, 4.83, 36.59], [6.27, 3.26, 36.49], [1.45, 4.71, 34.32], [6.26, 6.82, 34.17], [6.26, 3.12, 34.15], [1.45, 1.55, 34.04], [6.28, 3.0, 31.92], [1.47, 5.13, 31.74], [1.46, 1.43, 31.8], [6.27, 7.26, 31.61], [1.44, 1.28, 29.44], [6.28, 3.37, 29.31], [6.32, 7.19, 29.37], [1.44, 5.54, 29.22], [6.27, 7.02, 27.11], [4.72, 1.51, 26.67], [4.69, 5.48, 27.14], [6.33, 3.89, 26.84], [4.65, 7.47, 48.69], [3.04, 2.32, 48.89], [3.04, 5.99, 48.49], [4.65, 4.35, 48.5], [3.04, 5.82, 46.4], [4.65, 0.61, 46.28], [4.65, 4.17, 46.32], [3.04, 2.65, 46.19], [4.65, 4.09, 43.98], [3.05, 6.23, 43.9], [3.05, 2.54, 43.83], [4.65, 0.95, 43.71], [3.04, 2.4, 41.57], [4.65, 4.55, 41.43], [4.65, 0.81, 41.44], [3.05, 6.67, 41.32], [4.66, 0.7, 39.15], [3.05, 2.82, 39.02], [3.05, 6.54, 39.0], [4.65, 4.96, 38.88], [3.05, 6.42, 36.75], [4.66, 1.13, 36.6], [4.66, 4.84, 36.62], [3.05, 3.24, 36.45], [4.65, 4.7, 34.3], [3.06, 6.84, 34.19], [3.06, 3.15, 34.21], [4.66, 1.56, 34.06], [3.05, 3.0, 31.83], [4.66, 5.11, 31.74], [4.65, 1.41, 31.75], [3.07, 7.28, 31.69], [4.66, 1.29, 29.46], [3.05, 3.33, 29.28], [3.05, 7.15, 29.31], [4.64, 5.48, 29.2], [3.06, 7.0, 27.22], [1.48, 1.62, 26.78], [1.41, 5.46, 26.92], [3.17, 4.16, 26.28]], "largest_force_eV_per_A": 0.017}, "notes_on_the_results": {"warnings": ["Y₃TaO₇'s bare levels, and so the dipole, are those of its partly filled plane, and may be far from a real surface's. So may the line-up, where the crystals hardly bond.", "In the slab of SrZrN₂, the elements' potentials have shifted from the bulk's by amounts that differ by 0.40 eV, and their mean places its edges.", "The film is thin, and has vacuum above it, so one under an electrode could keep more polarisation. Where the cell is wide enough, it may have lost its field by splitting into columns that are polarised in opposite directions, in a pattern that depends on the cell and can differ between the joined cell and the film alone. The comparison with measurements had nearly rigid films, and doesn't test a freed one.", "The pairs of endings were ranked with nearly rigid films, and another could come first if its film were freed too. The standard errors don't allow for that, or for a tie."]}, "run_times": ["structure search with the learned potential PET-MAD and D3 (146 atoms): 397 s on 16 vCPUs (AMD EPYC).", "r²SCAN+rVV10 potentials and edges of a bulk crystal in our DFT code, 2 runs (4 to 22 atoms): 5 to 15 s each on 16 vCPUs (AMD EPYC).", "HSE06 band edges of a bulk crystal in our DFT code (22 atoms): 13 s on 60 vCPUs (AMD EPYC).", "HSE06 band edges of a bulk crystal in our DFT code (4 atoms): 13 s on 16 vCPUs (AMD EPYC).", "r²SCAN+rVV10 relaxation of a slab in our DFT code, 5 runs (66 to 146 atoms): 64 to 1,080 s each on 16 vCPUs (AMD EPYC, Intel Xeon).", "r²SCAN+rVV10 single point of a slab in our DFT code, 5 runs (66 to 146 atoms): 26 to 290 s each on 16 vCPUs (AMD EPYC, Intel Xeon).", "r²SCAN+rVV10 single point of a slab in our DFT code, 3 runs (146 atoms): 197 to 408 s each on 16 vCPUs (Intel Xeon).", "r²SCAN+rVV10 single point of a slab in our DFT code, 4 runs (66 to 80 atoms): 159 to 291 s each on 8 vCPUs (Intel Xeon).", "potentials and band edges of a bulk crystal in our DFT code, in r²SCAN+rVV10, 2 runs (4 to 22 atoms): 7 to 13 s each on 16 vCPUs (AMD EPYC, Intel Xeon).", "r²SCAN+rVV10 relaxation of a slab in our DFT code, by its own optimiser, 4 runs (80 to 146 atoms): 60 to 799 s each on 32 vCPUs (Intel Xeon).", "HSE06 band edges of Y₃TaO₇, at listed points and over the zone, in our DFT code (22 atoms): 29 s on 16 vCPUs (Intel Xeon).", "HSE06 band edges of SrZrN₂, at listed points and over the zone, in our DFT code (4 atoms): 11 s on 16 vCPUs (AMD EPYC)."]}